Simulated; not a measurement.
{"material": "Cmcm La₃TaO₇(001) on P-4m2 CdZnTe₂(100) [zincblende (110)]", "family": "junctions of semiconductors and insulators", "design": {"substrate": "CdZnTe2", "film": "La3TaO7", "fit": 1}, "method": "One abrupt interface between two stoichiometric slabs in vacuum, at 0 K, with the film strained to the substrate. Indices are on the axes of each space group's standard setting. Each crystal was relaxed beforehand in r²SCAN+rVV10 in VASP. The learned potential PET-MAD ranked its faces and endings, and with D3 chose the arrangement, and but for magnetic metals and some other magnets set the film's thinning and inner displacements and each slab's far face, which DFT holds as they are. r²SCAN+rVV10 in our DFT code (PAW, 480 eV, dipole correction) relaxed up to 6 Å on each side of the interface, and the same atoms of each slab alone, for up to three pairs of endings. The values are those of the pair with the highest work of separation less the cost of its two cuts, which is the potential's less what the bare slabs gain in DFT. That pair's bare film is then compared, by its shape, with a table, made once beforehand, of the substrates that this library's calculations relaxed for the same cut of its face. Here the most like of them lies clearly above the lowest in a cell that tiles this one, of those with no more paired anions. So the film is also started from that lowest slab, strained to fit, and relaxed and run in the same way as the search's. It ends 0.16 J/m² lower, so the work of separation, the film's bare levels and the dipole are that film's. The field that carries the film's band edges to the interface in the joined cell is still fitted with the search's own film. Band edges are those of the unstrained bulk crystals in HSE06, plus any spin–orbit shift, lined up by the atoms' potentials in each slab's middle, and followed to the interface along any field there. The spin–orbit shifts of CdZnTe₂ and La₃TaO₇ are from r²SCAN in VASP.", "check_against_measurements": {"summary": "The valence offsets were compared with published measurements on 103 pairs, whatever face was measured, and the conduction offsets on 40, many of them derived from measured gaps. They were 0.91 and 0.93 eV off (root mean square). Half of the valence offsets were within 0.38 eV, but 19 missed by over 1 eV, and the worst by 3.9 eV. Sorted afterwards, those with a face that is said to be made neutral by a partly filled plane, or with a warning of a field, did no better than predicting no change, and those with a gap of over 6 eV were about 1.2 eV off. The work and the dipole are unchecked. About a fifth of the library was added after this comparison: most of its magnets, ordered alloys and semimetals, every crystal of over 24 atoms, and those with Pr, Nd or a noble gas.", "properties": {"valence offset": {"bar": "missed, with a mean error in a change of 0.92 eV, against a bar of 0.35 and 1.76 for predicting no change", "least_change_taken_as_resolved": "0.95 eV"}, "conduction offset": {"bar": "missed, with a mean error in a change of 0.70 eV, against a bar of 0.35 and 1.42 for predicting no change", "least_change_taken_as_resolved": "0.95 eV"}}}, "warnings": ["Under this face, CdZnTe₂'s ordered cell has planes with unlike shares of Cd and Zn, where a random alloy's are alike. So its bare levels and the values belong to this ordering and ending, and needn't be the alloy's.", "CdZnTe₂ is a small ordered cell, which stands for a crystal whose mixed atoms are usually disordered. Its gap and band edges may differ from a random one's by a few tenths of an eV.", "Nothing tests how far the two crystals would react in time, or whether this interface could be grown. Other faces, endings or oxygen contents can give very different values."], "caution": "Some of these results are doubtful; see the notes after them.", "substrate": {"formula": "CdZnTe2", "space_group": "P-4m2", "lattice_lengths_A": [4.431, 4.431, 6.381], "face": "(100)", "cells_in_the_ending": 1, "outer_planes_before_relaxing": "CdTe, ZnTe at 2.2 Å", "on_the_relaxed_bare_face": "each element's outermost atom lies at a depth of 0.0 Å for Te, 0.7 Å for Cd and 2.3 Å for Zn", "hse06_gap_eV": 1.53, "r2scan_rvv10_gap_without_spin_orbit_coupling_eV": 1.36, "spin_orbit_coupling_included": true, "bare_ionisation_energy_eV": 5.32, "bare_electron_affinity_eV": 3.79}, "film": {"formula": "La3TaO7", "space_group": "Cmcm", "lattice_lengths_A": [11.17, 7.529, 7.749], "face": "(001)", "cells_in_the_ending": 1, "outer_planes_before_relaxing": "LaTaO₂, O₂ at 0.5 Å, La₂O₃ at 2.2 Å", "on_the_relaxed_bare_face": "each element's outermost atom lies at a depth of 0.0 Å for O, 0.4 Å for La and 0.8 Å for Ta", "note": "The lattice lengths are the unstrained crystal's, and the bare levels the strained film's.", "hse06_gap_eV": 4.93, "r2scan_rvv10_gap_without_spin_orbit_coupling_eV": 3.94, "spin_orbit_coupling_included": true, "bare_ionisation_energy_eV": 5.76, "bare_electron_affinity_eV": 0.83}, "fit": "2 cells of La₃TaO₇(001) on 3 of CdZnTe₂(100), with [010] along [011], in 84.8 Å² and 170 atoms; the film is strained by +3.3% and −2.4% in the plane and +0.5% along its normal", "values": {"valence_offset_eV": -2.45, "conduction_offset_eV": 0.95, "work_of_separation_J_per_m2": 0.41, "shortest_distance_across_A": 2.21, "interface_dipole_eV": null, "alignment": "straddling (type I), with the lower conduction edge in CdZnTe₂ and the higher valence edge in CdZnTe₂"}, "standard_errors": {"valence_offset_eV": 0.53, "conduction_offset_eV": 0.53, "work_of_separation_J_per_m2": 0.06, "shortest_distance_across_A": 0.02, "interface_dipole_eV": null}, "definitions": {"valence_offset_eV": "The film's valence edge less the substrate's.", "conduction_offset_eV": "The film's conduction edge less the substrate's.", "work_of_separation_J_per_m2": "The energy to part the interface into two relaxed slabs, with the film still strained.", "shortest_distance_across_A": "The shortest distance between an atom of the substrate and one of the film.", "interface_dipole_eV": "How far joining raises the film's levels against the substrate's, from where a common vacuum level puts them.", "standard_errors": "Rough allowances for tied endings or joined cells, a field in a slab, charge in r²SCAN's bands or a semimetal's gap on the k-mesh. They aren't statistical, and leave out the method's own error."}, "search": ["the learned potential PET-MAD, with D3's dispersion, relaxed 64 placings of 4 pairs of endings, and has a work of separation of 0.54 J/m² for this one, against its own bare slabs", "CdZnTe₂ ends, before relaxing and in one cell of its face, in CdTe, ZnTe at 2.2 Å", "La₃TaO₇ ends, before relaxing and in one cell of its face, in LaTaO₂, O₂ at 0.5 Å, La₂O₃ at 2.2 Å", "CdZnTe₂'s indices are on its ordered cell's axes, and its (100) is the (110) face of its parent zincblende"], "other_endings": ["with La₃TaO₇ ending in La₂O₃, LaTaO₂ at 1.8 Å, O₂ at 2.2 Å, the search's own cells rank 0.08 J/m² behind in the same DFT, and that pair was taken no further", "with CdZnTe₂ ending in ZnTe, CdTe at 2.2 Å, the search's own cells rank 0.11 J/m² behind in the same DFT, and that pair was taken no further", "another pair of endings ties with the first, in this ranking or in the potential's alone, so its values could have come first"], "bonding": "shortest distance across 2.21 Å (O–Cd, the film's atom first); contacts within 1.17 times their covalent radii and 0.7 Å of both atoms' shortest: O–Cd 2.4 per nm² at 2.21–2.26 Å, Ta–Te 2.4 per nm² at 3.33–3.56 Å, La–Te 2.4 per nm² at 3.37 Å", "structure": {"cell_A": [[4.431, 6.381, 0.0], [-8.861, 6.381, 0.0], [0.0, 0.0, 53.76]], "symbols": "Zn Te Cd Te Zn Te Cd Te Zn Te Cd Te Zn Te Cd Te Zn Te Cd Te Zn Te Cd Te Zn Te Cd Te Zn Te Cd Te Zn Te Cd Te Zn Te Cd Te Zn Te Cd Te Zn Te Cd Te Zn Te Cd Te Zn Te Cd Te Zn Te Cd Te La La O O O O O La Ta O O La La O O O O O La Ta O O La La O O O O O La Ta O O La La O O O O O La Ta O O La La O O O O O La Ta O O La La O O O O O La Ta O O La La O O O O O La Ta O O La La O O O O O La Ta O O La La O O O O O La Ta O O La La O O O O O La Ta O O", "substrate_atoms": 60, "positions_from_the_learned_potential_A": [[-2.22, 9.16, 7.56], [-4.43, 8.03, 6.77], [-4.43, 6.47, 9.11], [-2.22, 11.1, 9.28], [-2.22, 9.57, 11.44], [-4.43, 8.11, 11.44], [-4.43, 6.38, 13.65], [-2.22, 11.03, 13.65], [-2.22, 9.57, 15.87], [-4.43, 8.11, 15.87], [-4.43, 6.38, 18.08], [-2.22, 11.03, 18.08], [-2.22, 9.57, 20.3], [-4.43, 8.11, 20.3], [-4.43, 6.37, 22.47], [-2.23, 11.05, 22.47], [-2.16, 9.49, 24.58], [-4.47, 8.18, 24.64], [-4.39, 5.99, 26.26], [-2.18, 10.84, 26.78], [-6.65, 9.16, 7.56], [-0.0, 1.64, 6.77], [0.0, 0.09, 9.11], [2.21, 4.72, 9.28], [2.22, 3.19, 11.44], [0.0, 1.73, 11.44], [0.0, 0.0, 13.65], [2.22, 4.65, 13.65], [2.22, 3.19, 15.87], [0.0, 1.73, 15.87], [0.0, 0.0, 18.08], [2.22, 4.65, 18.08], [2.22, 3.19, 20.3], [0.0, 1.73, 20.3], [0.03, 0.09, 22.57], [2.24, 4.74, 22.41], [2.21, 3.35, 24.62], [0.03, 1.86, 24.78], [-8.57, 6.38, 26.8], [2.27, 4.89, 26.72], [-2.22, 2.78, 7.56], [-0.0, 8.03, 6.77], [0.0, 6.47, 9.11], [-2.22, 4.72, 9.28], [-2.22, 3.19, 11.44], [-0.0, 8.11, 11.44], [0.0, 6.38, 13.65], [-2.22, 4.65, 13.65], [-2.22, 3.19, 15.87], [-0.0, 8.11, 15.87], [0.0, 6.38, 18.08], [-2.22, 4.65, 18.08], [-2.22, 3.19, 20.3], [-0.0, 8.11, 20.3], [-0.02, 6.41, 22.55], [-2.22, 4.63, 22.55], [-2.31, 3.18, 24.78], [-0.02, 7.98, 24.88], [-0.12, 6.27, 27.23], [-2.3, 4.43, 27.14], [-0.19, 6.3, 46.91], [-3.95, 9.0, 46.9], [-2.68, 6.8, 46.99], [-6.15, 8.44, 46.88], [0.01, 4.02, 46.91], [-4.96, 5.88, 45.38], [-2.75, 4.31, 45.38], [1.59, 3.37, 45.18], [-3.02, 6.3, 45.15], [-1.09, 6.54, 44.81], [-3.42, 8.22, 44.8], [-5.91, 6.51, 43.14], [-1.86, 3.59, 43.14], [-3.29, 5.94, 43.16], [0.41, 4.16, 43.16], [-6.16, 8.86, 43.17], [-1.06, 6.71, 41.48], [-3.25, 8.32, 41.47], [1.45, 3.16, 41.23], [-2.99, 6.35, 41.23], [-4.91, 5.99, 40.98], [-2.72, 4.38, 40.99], [-0.04, 6.22, 39.28], [-4.09, 9.13, 39.29], [-2.72, 6.73, 39.28], [-6.36, 8.55, 39.28], [0.19, 3.86, 39.28], [-4.91, 5.99, 37.59], [-2.72, 4.38, 37.58], [1.45, 3.16, 37.34], [-2.99, 6.35, 37.34], [-1.06, 6.71, 37.09], [-3.26, 8.32, 37.1], [-5.93, 6.48, 35.39], [-1.89, 3.57, 35.39], [-3.26, 5.98, 35.39], [0.39, 4.14, 35.39], [-6.16, 8.83, 35.39], [-1.04, 6.8, 33.68], [-3.2, 8.4, 33.77], [1.34, 2.92, 33.47], [-2.99, 6.38, 33.47], [-4.9, 6.18, 33.12], [-2.69, 4.47, 33.23], [-0.03, 6.19, 31.38], [-4.12, 9.18, 31.52], [-2.73, 6.95, 31.56], [-6.35, 8.46, 31.4], [0.35, 3.81, 31.56], [-4.65, 5.66, 29.76], [-1.88, 4.89, 30.3], [1.63, 3.38, 29.65], [-2.91, 6.4, 29.71], [-1.0, 7.08, 29.1], [-3.24, 8.29, 29.44], [-6.84, 6.3, 46.91], [-1.73, 2.62, 46.9], [-0.47, 0.41, 46.99], [0.49, 8.44, 46.88], [-2.2, 10.4, 46.91], [1.68, 5.88, 45.38], [-4.97, 10.7, 45.38], [-0.63, 9.75, 45.18], [3.63, 6.3, 45.15], [-7.74, 6.54, 44.81], [-1.2, 1.84, 44.8], [0.73, 6.51, 43.14], [-4.08, 9.98, 43.14], [3.36, 5.94, 43.16], [-1.81, 10.54, 43.16], [0.49, 8.86, 43.17], [-7.71, 6.71, 41.48], [-1.04, 1.94, 41.47], [-0.77, 9.54, 41.23], [3.66, 6.35, 41.23], [1.73, 5.99, 40.98], [-4.94, 10.76, 40.99], [-6.69, 6.22, 39.28], [-1.87, 2.75, 39.29], [3.92, 6.73, 39.28], [0.28, 8.55, 39.28], [-2.02, 10.25, 39.28], [1.73, 5.99, 37.59], [-4.94, 10.76, 37.58], [-0.77, 9.54, 37.34], [3.66, 6.35, 37.34], [-7.71, 6.71, 37.09], [-1.04, 1.94, 37.1], [0.71, 6.48, 35.39], [-4.1, 9.95, 35.39], [3.39, 5.98, 35.39], [-1.82, 10.52, 35.39], [0.49, 8.83, 35.39], [-7.66, 6.75, 33.66], [-0.95, 2.0, 33.71], [-0.87, 9.36, 33.45], [3.66, 6.36, 33.48], [1.78, 6.26, 33.14], [-4.94, 10.82, 33.23], [-6.59, 6.19, 31.32], [-1.89, 2.88, 31.48], [-0.37, 0.38, 31.53], [0.22, 8.62, 31.43], [-2.04, 10.25, 31.48], [1.58, 5.68, 29.8], [-5.11, 10.73, 30.03], [-0.98, 9.37, 29.53], [3.46, 6.33, 29.79], [-8.13, 6.71, 29.0], [-1.66, 1.68, 29.51]], "relaxed_positions_A": [[-2.22, 9.16, 7.56], [-4.43, 8.03, 6.77], [-4.43, 6.47, 9.11], [-2.22, 11.1, 9.28], [-2.22, 9.57, 11.44], [-4.43, 8.11, 11.44], [-4.43, 6.38, 13.65], [-2.22, 11.03, 13.65], [-2.22, 9.57, 15.87], [-4.43, 8.11, 15.87], [-4.43, 6.38, 18.08], [-2.22, 11.03, 18.08], [-2.22, 9.57, 20.3], [-4.43, 8.11, 20.3], [-4.43, 6.38, 22.49], [-2.22, 11.05, 22.47], [-2.13, 9.49, 24.59], [-4.45, 8.18, 24.67], [-4.41, 6.01, 26.33], [-2.19, 10.85, 26.8], [-6.65, 9.16, 7.56], [-0.0, 1.64, 6.77], [0.0, 0.09, 9.11], [2.21, 4.72, 9.28], [2.22, 3.19, 11.44], [0.0, 1.73, 11.44], [0.0, 0.0, 13.65], [2.22, 4.65, 13.65], [2.22, 3.19, 15.87], [0.0, 1.73, 15.87], [0.0, 0.0, 18.08], [2.22, 4.65, 18.08], [2.22, 3.19, 20.3], [0.0, 1.73, 20.3], [0.04, 0.09, 22.59], [2.24, 4.75, 22.41], [2.23, 3.36, 24.61], [0.03, 1.88, 24.78], [-8.54, 6.42, 26.82], [2.33, 4.88, 26.73], [-2.22, 2.78, 7.56], [-0.0, 8.03, 6.77], [0.0, 6.47, 9.11], [-2.22, 4.72, 9.28], [-2.22, 3.19, 11.44], [0.0, 8.11, 11.44], [0.0, 6.38, 13.65], [-2.22, 4.65, 13.65], [-2.22, 3.19, 15.87], [0.0, 8.11, 15.87], [0.0, 6.38, 18.08], [-2.22, 4.65, 18.08], [-2.22, 3.19, 20.3], [0.0, 8.11, 20.3], [-0.03, 6.41, 22.56], [-2.23, 4.63, 22.54], [-2.33, 3.2, 24.77], [-0.02, 7.96, 24.9], [-0.07, 6.23, 27.29], [-2.3, 4.43, 27.12], [-0.2, 6.3, 46.93], [-3.95, 9.01, 46.92], [-2.69, 6.8, 47.01], [-6.15, 8.45, 46.9], [0.01, 4.03, 46.93], [-4.96, 5.89, 45.4], [-2.76, 4.32, 45.4], [1.58, 3.38, 45.2], [-3.02, 6.31, 45.17], [-1.09, 6.55, 44.83], [-3.42, 8.23, 44.82], [-5.92, 6.52, 43.16], [-1.87, 3.6, 43.15], [-3.29, 5.95, 43.18], [0.41, 4.17, 43.18], [-6.16, 8.87, 43.19], [-1.07, 6.72, 41.5], [-3.26, 8.33, 41.49], [1.44, 3.16, 41.25], [-2.99, 6.36, 41.25], [-4.92, 6.0, 41.0], [-2.73, 4.38, 41.01], [-0.04, 6.22, 39.3], [-4.09, 9.14, 39.3], [-2.72, 6.73, 39.3], [-6.37, 8.56, 39.3], [0.19, 3.87, 39.3], [-4.92, 6.0, 37.61], [-2.73, 4.39, 37.6], [1.44, 3.17, 37.36], [-2.99, 6.36, 37.36], [-1.06, 6.72, 37.11], [-3.26, 8.33, 37.12], [-5.94, 6.48, 35.41], [-1.89, 3.58, 35.41], [-3.26, 5.99, 35.41], [0.39, 4.15, 35.41], [-6.16, 8.83, 35.41], [-1.04, 6.8, 33.69], [-3.21, 8.4, 33.78], [1.35, 2.93, 33.48], [-3.0, 6.39, 33.49], [-4.9, 6.19, 33.13], [-2.69, 4.48, 33.24], [-0.05, 6.18, 31.4], [-4.11, 9.18, 31.54], [-2.71, 6.97, 31.57], [-6.35, 8.46, 31.4], [0.35, 3.8, 31.57], [-4.66, 5.68, 29.74], [-1.91, 4.88, 30.33], [1.63, 3.37, 29.67], [-2.92, 6.41, 29.73], [-1.01, 7.07, 29.11], [-3.24, 8.29, 29.45], [-6.84, 6.3, 46.93], [-1.74, 2.62, 46.92], [-0.47, 0.42, 47.01], [0.49, 8.45, 46.9], [-2.21, 10.41, 46.93], [1.68, 5.89, 45.4], [-4.97, 10.7, 45.4], [-0.63, 9.76, 45.2], [3.62, 6.31, 45.17], [-7.74, 6.55, 44.83], [-1.21, 1.85, 44.82], [0.73, 6.52, 43.16], [-4.08, 9.98, 43.15], [3.36, 5.95, 43.18], [-1.81, 10.55, 43.18], [0.49, 8.87, 43.19], [-7.71, 6.72, 41.5], [-1.04, 1.95, 41.49], [-0.77, 9.55, 41.25], [3.66, 6.36, 41.25], [1.73, 6.0, 41.0], [-4.94, 10.77, 41.01], [-6.69, 6.22, 39.3], [-1.88, 2.76, 39.3], [3.92, 6.73, 39.3], [0.28, 8.56, 39.3], [-2.03, 10.25, 39.3], [1.73, 6.0, 37.61], [-4.94, 10.77, 37.6], [-0.77, 9.55, 37.36], [3.66, 6.36, 37.36], [-7.71, 6.72, 37.11], [-1.04, 1.95, 37.12], [0.71, 6.48, 35.41], [-4.1, 9.96, 35.41], [3.38, 5.99, 35.41], [-1.82, 10.53, 35.41], [0.48, 8.83, 35.41], [-7.66, 6.75, 33.64], [-0.96, 2.0, 33.73], [-0.87, 9.36, 33.47], [3.66, 6.36, 33.5], [1.76, 6.24, 33.16], [-4.93, 10.83, 33.24], [-6.63, 6.19, 31.34], [-1.88, 2.86, 31.5], [-0.42, 0.4, 31.53], [0.22, 8.61, 31.45], [-2.02, 10.26, 31.47], [1.56, 5.67, 29.77], [-5.1, 10.76, 30.04], [-0.95, 9.37, 29.56], [3.44, 6.34, 29.78], [-8.14, 6.78, 29.01], [-1.71, 1.69, 29.5]], "largest_force_eV_per_A": 0.016}, "notes_on_the_results": {"warnings": ["Alone, the slab of La₃TaO₇ has rearranged, moving an atom of O by 2.6 Å. Its bare levels are that slab's, and the work is measured against it.", "The joined cell is the search's own, and wasn't started again from the lower bare film, so it may not be the lowest. A lower one would have a higher work, and could have another line-up and dipole.", "The comparison with measurements had each search's own bare slabs and joined cell, so it doesn't test a work that is found this way."], "why_null": "Values of interface_dipole_eV that aren't known to be sound are left out."}, "run_times": ["structure search with the learned potential PET-MAD and D3 (170 atoms): 507 s on 16 vCPUs (AMD EPYC).", "r²SCAN+rVV10 potentials and edges of a bulk crystal in our DFT code, 2 runs (4 to 22 atoms): 5 to 7 s each on 16 vCPUs (AMD EPYC).", "HSE06 band edges of a bulk crystal in our DFT code (4 atoms): 8 s on 16 vCPUs (AMD EPYC).", "HSE06 band edges of a bulk crystal in our DFT code (22 atoms): 7 s on 60 vCPUs (AMD EPYC).", "r²SCAN+rVV10 relaxation of a slab in our DFT code, 7 runs (60 to 170 atoms): 40 to 1,833 s each on 16 vCPUs (AMD EPYC, Intel Xeon).", "r²SCAN+rVV10 single point of a slab in our DFT code, 7 runs (60 to 170 atoms): 44 to 605 s each on 16 vCPUs (AMD EPYC, Intel Xeon).", "r²SCAN+rVV10 relaxation of the film that starts from the table's slab in our DFT code (110 atoms): 185 s on 16 vCPUs (Intel Xeon).", "r²SCAN+rVV10 single point of the film that starts from the table's slab in our DFT code (110 atoms): 120 s on 16 vCPUs (Intel Xeon).", "HSE06 band edges of CdZnTe₂, at listed points and over the zone, in our DFT code (4 atoms): 14 s on 16 vCPUs (Intel Xeon).", "HSE06 band edges of La₃TaO₇, at listed points and over the zone, in our DFT code (22 atoms): 24 s on 16 vCPUs (AMD EPYC)."]}